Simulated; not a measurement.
{"series": "Ordered monolayers: R = 1H,1H,2H,2H-perfluorodecyl; bare tetragonal W₂N(001), of the β-Mo₂N type, with an N-rich top layer; 2.73 molecules per nm²", "what_changes": "the head", "about": "These values are gathered from the members' own records, and the series may have further members that aren't given here. A pair of members is compared in the methods that have both. The methods disagree on it if two put it in opposite orders, each by more than any stated margin, and it's otherwise too close to tell if one is within that margin. Signs are counted likewise. A percentage is null where the mean size is within the margin. Agreement between methods doesn't show that they're right.", "quantities": [{"quantity": "the energy of the equation, per molecule, in eV", "methods_and_checks": ["Plane-wave PAW DFT in VASP 6.6.1, at 0 K with no vibrations. rev-vdW-DF2 relaxed the structures, and r²SCAN+rVV10, optB88-vdW and BEEF-vdW are single points on those. These calculations missed our marks against measured monolayers, as their changes of work function are off by 69 to 87%, mostly too negative, and their energies are unchecked. A second, harder search of 55 random layers found a packing over 0.1 eV lower for 3 of them, by up to 0.3 eV (16%). It moved their changes of work function, which depend strongly on the packing, by about 0.14 eV (12%) on average, and by up to 1.6 eV."], "members": [{"member": "R–COOH → RCOO* + ½ H₂", "rev-vdW-DF2": -3.12, "r²SCAN+rVV10": -3.51, "optB88-vdW": -3.63, "BEEF-vdW": -3.04}, {"member": "R–NH₂ → RNH₂*", "rev-vdW-DF2": -1.99, "r²SCAN+rVV10": -2.25, "optB88-vdW": -2.43, "BEEF-vdW": -1.71}, {"member": "R–PO(OH)₂ → RPO₃H* + ½ H₂", "rev-vdW-DF2": -3.56, "r²SCAN+rVV10": -4.02, "optB88-vdW": -4.12, "BEEF-vdW": -3.42}, {"member": "R–SH → RS* + ½ H₂", "rev-vdW-DF2": -2.51, "r²SCAN+rVV10": -2.77, "optB88-vdW": -2.96, "BEEF-vdW": -2.37}], "agreement": {"margin": 0.1, "all methods": {"on_each_member's_sign": {"agree": 4, "disagree": 0}, "on_each_pair's_order": {"agree": 6, "disagree": 0}}, "r²SCAN+rVV10 against rev-vdW-DF2": {"on_each_member's_sign": {"agree": 4, "disagree": 0}, "on_each_pair's_order": {"agree": 6, "disagree": 0}, "mean_difference": -0.342, "mean_absolute_difference_as_percent_of_the_mean_size": 12.3, "mean_absolute_difference_in_changes_between_members_as_percent_of_their_mean_size": 13.7}, "optB88-vdW against rev-vdW-DF2": {"on_each_member's_sign": {"agree": 4, "disagree": 0}, "on_each_pair's_order": {"agree": 6, "disagree": 0}, "mean_difference": -0.49, "mean_absolute_difference_as_percent_of_the_mean_size": 17.5, "mean_absolute_difference_in_changes_between_members_as_percent_of_their_mean_size": 7.9}, "BEEF-vdW against rev-vdW-DF2": {"on_each_member's_sign": {"agree": 4, "disagree": 0}, "on_each_pair's_order": {"agree": 6, "disagree": 0}, "mean_difference": 0.16, "mean_absolute_difference_as_percent_of_the_mean_size": 5.7, "mean_absolute_difference_in_changes_between_members_as_percent_of_their_mean_size": 11.3}}}, {"quantity": "the change of work function, in eV", "methods_and_checks": ["Plane-wave PAW DFT in VASP 6.6.1, at 0 K with no vibrations. rev-vdW-DF2 relaxed the structures, and r²SCAN+rVV10, optB88-vdW and BEEF-vdW are single points on those. These calculations missed our marks against measured monolayers, as their changes of work function are off by 69 to 87%, mostly too negative, and their energies are unchecked. A second, harder search of 55 random layers found a packing over 0.1 eV lower for 3 of them, by up to 0.3 eV (16%). It moved their changes of work function, which depend strongly on the packing, by about 0.14 eV (12%) on average, and by up to 1.6 eV."], "members": [{"member": "R–COOH → RCOO* + ½ H₂", "rev-vdW-DF2": -0.13, "r²SCAN+rVV10": -0.03, "optB88-vdW": -0.1, "BEEF-vdW": -0.02}, {"member": "R–NH₂ → RNH₂*", "rev-vdW-DF2": -0.94, "r²SCAN+rVV10": -0.9, "optB88-vdW": -0.93, "BEEF-vdW": -0.89}, {"member": "R–PO(OH)₂ → RPO₃H* + ½ H₂", "rev-vdW-DF2": -0.24, "r²SCAN+rVV10": -0.13, "optB88-vdW": -0.21, "BEEF-vdW": -0.15}, {"member": "R–SH → RS* + ½ H₂", "rev-vdW-DF2": 0.46, "r²SCAN+rVV10": 0.62, "optB88-vdW": 0.49, "BEEF-vdW": 0.55}], "agreement": {"margin": 0.3, "all methods": {"on_each_member's_sign": {"agree": 2, "disagree": 0, "too_close_to_tell": 2}, "on_each_pair's_order": {"agree": 5, "disagree": 0, "too_close_to_tell": 1}}, "r²SCAN+rVV10 against rev-vdW-DF2": {"on_each_member's_sign": {"agree": 2, "disagree": 0, "too_close_to_tell": 2}, "on_each_pair's_order": {"agree": 5, "disagree": 0, "too_close_to_tell": 1}, "mean_difference": 0.102, "mean_absolute_difference_as_percent_of_the_mean_size": 23.2, "mean_absolute_difference_in_changes_between_members_as_percent_of_their_mean_size": 8.6}, "optB88-vdW against rev-vdW-DF2": {"on_each_member's_sign": {"agree": 2, "disagree": 0, "too_close_to_tell": 2}, "on_each_pair's_order": {"agree": 5, "disagree": 0, "too_close_to_tell": 1}, "mean_difference": 0.025, "mean_absolute_difference_as_percent_of_the_mean_size": 5.6, "mean_absolute_difference_in_changes_between_members_as_percent_of_their_mean_size": 1.4}, "BEEF-vdW against rev-vdW-DF2": {"on_each_member's_sign": {"agree": 2, "disagree": 0, "too_close_to_tell": 2}, "on_each_pair's_order": {"agree": 5, "disagree": 0, "too_close_to_tell": 1}, "mean_difference": 0.085, "mean_absolute_difference_as_percent_of_the_mean_size": 19.2, "mean_absolute_difference_in_changes_between_members_as_percent_of_their_mean_size": 4.2}}}]}